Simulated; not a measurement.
{"formula": "NbPdPt2", "space_group": "Pmmn", "property": "plasma frequency and Fermi velocity", "method": {"name": "r²SCAN", "program": "The DFT code and BoltzTraP2 26.3.1", "known_error": "In our tests on 28 metals, its plasma frequencies missed the measured ones by 13% in the median and were mostly too high, most of all in the magnets Fe and FeSn, at 1.7 and 2.6 times the measured."}, "notes": ["BoltzTraP2 interpolated the bands from 288 irreducible k-points. The sums over the Fermi surface are at 300 K, without spin–orbit coupling. The plasma frequency is Drude's, unscreened. All electrons are taken to have one mean free path λ, which isn't calculated. Correlations that make electrons heavier are left out."], "values": {"plasma_frequency_eV": 4.13, "rms_fermi_velocity_1e5_m_per_s": 4.72, "resistivity_times_mean_free_path_1e-16_ohm_m2": 15.0, "lowest_plasma_frequency_eV": 2.94, "highest_plasma_frequency_eV": 4.87, "resistivity_times_mean_free_path_along_best_axis_1e-16_ohm_m2": 11.1, "resistivity_times_mean_free_path_along_worst_axis_1e-16_ohm_m2": 28.0}, "structure": {"origin_choice": 2, "cell": {"a": 4.575, "b": 5.555, "c": 4.877}, "sites": [["Nb", "2a", 0.25, 0.25, 0.1623], ["Pd", "2b", 0.25, 0.75, 0.167], ["Pt", "4e", 0.25, 0.0005, 0.6719]], "relaxed_in": "r²SCAN", "starting_structure": "a guess, made by putting other elements into another crystal's structure, and relaxing or resizing it with learned potentials"}, "ground_state": {"method": "r²SCAN", "program": "dft", "energy_above_hull_meV_per_atom": 0, "magnetic_order": "none"}, "notes_on_the_results": {"notes": ["The plasma frequency is 4.87 eV along a, 4.36 along b and 2.94 along c, with a root mean square of 4.13. On their own k-mesh, these sums have 0.46 states per eV and atom at the Fermi level.", "The resistivity times λ is 11.1 × 10⁻¹⁶ Ω m² along a, 13.4 along b and 28.0 along c, with a harmonic mean of 15.0."]}, "run_times": {"this_property": ["r²SCAN single point with band energies (8 atoms, 360 k-points, bands at 108 k-points): 23 s on 4 vCPUs (AMD EPYC).", "r²SCAN single point with band energies, 2 runs (8 atoms, 360 k-points): 9 s (bands at 288 k-points) and 13 s (bands at 320 k-points) on 16 vCPUs (AMD EPYC).", "BoltzTraP2, band interpolation and Boltzmann transport, 2 runs (8 atoms, 6 bands): 6 s (108 irreducible k-points) and 8 s (288 irreducible k-points) on 4 vCPUs (AMD EPYC).", "Together these used 8.3 vCPU-minutes."]}}